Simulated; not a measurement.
{"series": "Thermal ALD from Ti(N(CH3)2)3Cp and Al(CH3CH(CH2)CH3)3", "what_changes": "the film or its face", "about": "These values are gathered from the members' own records, and the series may have further members that aren't given here. A pair of members is compared in the methods that have both. The methods disagree on it if two put it in opposite orders, each by more than any stated margin, and it's otherwise too close to tell if one is within that margin. Signs are counted likewise. A percentage is null where the mean size is within the margin. Agreement between methods doesn't show that they're right.", "quantities": [{"quantity": "the lowest temperature at which one dose of the precursor by itself leaves a C atom a nm² in broken ligands, in K", "methods_and_checks": ["Our own mean-field simulations of thermal ALD on one face of the film, every 25 °C from 50 to 650 °C, with rate constants from plane-wave DFT: rev-vdW-DF2's structures and vibrations, and each functional's single points. Doses are 10 Pa of the precursor for 2 s and 100 Pa of each co-reactant for 10 s. optB88-vdW is close kin to rev-vdW-DF2, and RPBE has no dispersion, which can give a molecule a false barrier to landing. The model has only the film's own surface and buries free carbon only where a quantity says so, so it can miss the decomposition that ends a real window. It assumes that by-products never return, so that an uphill cycle can run, that a dose of Si or B limits itself, and that just one layer of a compound film can react in a cycle, and mixes freely. It also assumes that H and a co-reactant's own species don't crowd the precursor's, though in DFT's layers they do. Many windows rest on that, so a note gives rev-vdW-DF2's value with shared crowding where it differs. Each cycle has its own list of steps, whose choice can change a carbon-bearing precursor's growth hundreds of times, and decide whether there is any. A full layer can jam, since a step's products need their whole size in it, which can give a false lack of growth. Growth can be very sensitive to those sizes: making one residue 7% smaller cut one cycle's a hundredfold, and giving fragments that differ only in H their own sizes, in place of one, moved some onsets by over 200 K, in several functionals alike. Growth counts as the film's where it's near its composition, the precursor doesn't go on depositing with its residues, and no one foreign solid stays favoured, with over one atom a nm² of its foreign elements on the face, through all the doses (in unlimited growth, the precursor's) of the last cycle, or of most of the last ones where they swing. One usually is after some dose, so a real film may be impure. Growth doesn't count as self-limited where a longer dose of the precursor, or of a co-reactant with Al or Zn, was found to raise the deposit steeply, to several layers. All four functionals put every checked deposition from a halide, a carbonyl or RuO4 too far uphill, by about half of its enthalpy's mean size, so a lack of growth, or etching, may be false even where they agree. This model missed our pass mark against published processes (70% of each outcome right, and temperatures within 50 K, better than guessing their median and 75% in order). So did an earlier version, whose cases guided its changes. It ran at its own doses, on flat faces, and is fitted to no case, but wasn't built blind to any. Growth counted, self-limited or not, at any temperature that the paper tried, unless one foreign solid stayed favoured. The figures are rev-vdW-DF2's. Its new cases are too few for a pass. Of 6 processes that grew the metal, it grew it in 3, but all of those are just old cases with one more dose. In 6 that grew an oxide or a nitride, it grew no metal, but nothing else either. For 7 precursors, its temperatures of decomposition were a mean 219 K from the published ones (42% of the absolute temperature; +162 K with its sign), or 120 K (23%; +40 K) if their carbon can become graphite, against 85 K for guessing their median. Many of the published ones are only upper bounds, and one is disputed. On the old cases, which are no test of the changes, it grew the metal in 19 of the 24 that did (RPBE in 4, and rev-vdW-DF2 in 2 if every adsorbate crowds every other), and wrongly in 3 of the 11 that didn't. It was off by 78 K (16%; +58 K) in 18 lowest reported temperatures of growth, against 47 K for guessing, and by 267 K (50%; +255 K) in 8 of decomposition, or 126 K (24%; +37 K) with graphite, against 86 K. Temperatures outside 50 to 650 °C count as those ends, and without graphite 9 of the 15 precursors didn't decompose below 650 °C. Most of the processes that grew the metal burn the ligands of Ru, Rh or Ir, and none confirms the model's growth from a chloride, or of a silicide or an aluminide. The model also missed our pass mark on published processes for Co, Cu, Ni, Pt, W and four nitrides, with no silicide or aluminide among them. They were listed beforehand, but the model was then changed after runs on closely related cycles, and a few weren't calculated. In rev-vdW-DF2 it grew the metal in 13 of 15 that did (7 if every adsorbate crowds every other, and 4 in RPBE), though two of those were only a Cu precursor's own decomposition. The count stayed at 13 until more of nitrogen's steps were added, which made it 14, but that came after these results had been seen, so the gain is no test. It grew the metal in just 2 of 12 more that had been set aside as poorer tests. It grew a conducting nitride in 2 of 10 that did, and only from 450 °C. Of 28 that gave an oxide, another nitride or nothing, it wrongly grew the conductor in 11 (4 with that crowding), and nothing in 14. With O₂ or O₃ as the only co-reactant, all 12 processes of Co, Cu, Ni and W really gave oxides, but it gave the metal in 7. It was off by a mean 122 K (23% of the absolute temperature; +89 K with its sign) in 11 lowest reported temperatures of growth, most of all on the nitrides, against 79 K for guessing their median. In 11 temperatures of decomposition, many only bounds and none on Cu or Ni, it was off by 264 K (51%; +264 K), or 135 K (26%; +84 K) with graphite, against 66 K. Those figures count as 650 °C the 2 that didn't grow below that, and the 7 that didn't decompose (1 with graphite)."], "members": [{"member": "Al₃Ti(110)", "note": "None up to 923 K in RPBE. The precursor's carbon has no sink in the model's main runs, so any that stays shuts the face, and limits the growth by assumption. A lack of deposition by the precursor alone, or a window's upper end, is therefore no sign that it's stable. In the other limit, if its carbon can also become graphite with no barrier, which may be too easy, the precursor alone still stops up to 650 °C in rev-vdW-DF2. Other residues, or fragments that don't reach bare C, can still shut the face, so that is no sign of stability either.", "rev-vdW-DF2": 398.0, "r²SCAN+rVV10": 423.0, "optB88-vdW": 423.0}, {"member": "γ-TiAl(110)", "note": "None up to 923 K in RPBE. Perhaps lower in rev-vdW-DF2 and r²SCAN+rVV10. With shared crowding, 348 K. The precursor's carbon has no sink in the model's main runs, so any that stays shuts the face, and limits the growth by assumption. A lack of deposition by the precursor alone, or a window's upper end, is therefore no sign that it's stable. In the other limit, if its carbon can also become graphite with no barrier, which may be too easy, the precursor alone still stops up to 650 °C in rev-vdW-DF2. Other residues, or fragments that don't reach bare C, can still shut the face, so that is no sign of stability either. Near or below the simulated amounts of C*, DFT's layers rebuild the face or react, so their saturation is unsure, and a real face may go on reacting.", "rev-vdW-DF2": 323.0, "r²SCAN+rVV10": 323.0, "optB88-vdW": 348.0}], "agreement": {"margin": 25.0, "all methods": {"on_each_member's_sign": {"agree": 2, "disagree": 0}, "on_each_pair's_order": {"agree": 1, "disagree": 0}}, "r²SCAN+rVV10 against rev-vdW-DF2": {"on_each_member's_sign": {"agree": 2, "disagree": 0}, "on_each_pair's_order": {"agree": 1, "disagree": 0}, "mean_difference": 12.5, "mean_absolute_difference_as_percent_of_the_mean_size": 3.5, "mean_absolute_difference_in_changes_between_members_as_percent_of_their_mean_size": 33.3}, "optB88-vdW against rev-vdW-DF2": {"on_each_member's_sign": {"agree": 2, "disagree": 0}, "on_each_pair's_order": {"agree": 1, "disagree": 0}, "mean_difference": 25.0, "mean_absolute_difference_as_percent_of_the_mean_size": 6.9, "mean_absolute_difference_in_changes_between_members_as_percent_of_their_mean_size": 0.0}}}, {"quantity": "the width of the film's window of self-limited growth up to 400 °C, in K (25 for each temperature in it)", "methods_and_checks": ["Our own mean-field simulations of thermal ALD on one face of the film, every 25 °C from 50 to 650 °C, with rate constants from plane-wave DFT: rev-vdW-DF2's structures and vibrations, and each functional's single points. Doses are 10 Pa of the precursor for 2 s and 100 Pa of each co-reactant for 10 s. optB88-vdW is close kin to rev-vdW-DF2, and RPBE has no dispersion, which can give a molecule a false barrier to landing. The model has only the film's own surface and buries free carbon only where a quantity says so, so it can miss the decomposition that ends a real window. It assumes that by-products never return, so that an uphill cycle can run, that a dose of Si or B limits itself, and that just one layer of a compound film can react in a cycle, and mixes freely. It also assumes that H and a co-reactant's own species don't crowd the precursor's, though in DFT's layers they do. Many windows rest on that, so a note gives rev-vdW-DF2's value with shared crowding where it differs. Each cycle has its own list of steps, whose choice can change a carbon-bearing precursor's growth hundreds of times, and decide whether there is any. A full layer can jam, since a step's products need their whole size in it, which can give a false lack of growth. Growth can be very sensitive to those sizes: making one residue 7% smaller cut one cycle's a hundredfold, and giving fragments that differ only in H their own sizes, in place of one, moved some onsets by over 200 K, in several functionals alike. Growth counts as the film's where it's near its composition, the precursor doesn't go on depositing with its residues, and no one foreign solid stays favoured, with over one atom a nm² of its foreign elements on the face, through all the doses (in unlimited growth, the precursor's) of the last cycle, or of most of the last ones where they swing. One usually is after some dose, so a real film may be impure. Growth doesn't count as self-limited where a longer dose of the precursor, or of a co-reactant with Al or Zn, was found to raise the deposit steeply, to several layers. All four functionals put every checked deposition from a halide, a carbonyl or RuO4 too far uphill, by about half of its enthalpy's mean size, so a lack of growth, or etching, may be false even where they agree. This model missed our pass mark against published processes (70% of each outcome right, and temperatures within 50 K, better than guessing their median and 75% in order). So did an earlier version, whose cases guided its changes. It ran at its own doses, on flat faces, and is fitted to no case, but wasn't built blind to any. Growth counted, self-limited or not, at any temperature that the paper tried, unless one foreign solid stayed favoured. The figures are rev-vdW-DF2's. Its new cases are too few for a pass. Of 6 processes that grew the metal, it grew it in 3, but all of those are just old cases with one more dose. In 6 that grew an oxide or a nitride, it grew no metal, but nothing else either. For 7 precursors, its temperatures of decomposition were a mean 219 K from the published ones (42% of the absolute temperature; +162 K with its sign), or 120 K (23%; +40 K) if their carbon can become graphite, against 85 K for guessing their median. Many of the published ones are only upper bounds, and one is disputed. On the old cases, which are no test of the changes, it grew the metal in 19 of the 24 that did (RPBE in 4, and rev-vdW-DF2 in 2 if every adsorbate crowds every other), and wrongly in 3 of the 11 that didn't. It was off by 78 K (16%; +58 K) in 18 lowest reported temperatures of growth, against 47 K for guessing, and by 267 K (50%; +255 K) in 8 of decomposition, or 126 K (24%; +37 K) with graphite, against 86 K. Temperatures outside 50 to 650 °C count as those ends, and without graphite 9 of the 15 precursors didn't decompose below 650 °C. Most of the processes that grew the metal burn the ligands of Ru, Rh or Ir, and none confirms the model's growth from a chloride, or of a silicide or an aluminide. The model also missed our pass mark on published processes for Co, Cu, Ni, Pt, W and four nitrides, with no silicide or aluminide among them. They were listed beforehand, but the model was then changed after runs on closely related cycles, and a few weren't calculated. In rev-vdW-DF2 it grew the metal in 13 of 15 that did (7 if every adsorbate crowds every other, and 4 in RPBE), though two of those were only a Cu precursor's own decomposition. The count stayed at 13 until more of nitrogen's steps were added, which made it 14, but that came after these results had been seen, so the gain is no test. It grew the metal in just 2 of 12 more that had been set aside as poorer tests. It grew a conducting nitride in 2 of 10 that did, and only from 450 °C. Of 28 that gave an oxide, another nitride or nothing, it wrongly grew the conductor in 11 (4 with that crowding), and nothing in 14. With O₂ or O₃ as the only co-reactant, all 12 processes of Co, Cu, Ni and W really gave oxides, but it gave the metal in 7. It was off by a mean 122 K (23% of the absolute temperature; +89 K with its sign) in 11 lowest reported temperatures of growth, most of all on the nitrides, against 79 K for guessing their median. In 11 temperatures of decomposition, many only bounds and none on Cu or Ni, it was off by 264 K (51%; +264 K), or 135 K (26%; +84 K) with graphite, against 66 K. Those figures count as 650 °C the 2 that didn't grow below that, and the 7 that didn't decompose (1 with graphite)."], "members": [{"member": "Al₃Ti(110)", "note": "The precursor's carbon has no sink in the model's main runs, so any that stays shuts the face, and limits the growth by assumption. A lack of deposition by the precursor alone, or a window's upper end, is therefore no sign that it's stable. In the other limit, if its carbon can also become graphite with no barrier, which may be too easy, the precursor alone still stops up to 650 °C in rev-vdW-DF2. Other residues, or fragments that don't reach bare C, can still shut the face, so that is no sign of stability either.", "rev-vdW-DF2": 0.0, "r²SCAN+rVV10": 0.0, "optB88-vdW": 0.0, "RPBE": 0.0}, {"member": "γ-TiAl(110)", "note": "The precursor's carbon has no sink in the model's main runs, so any that stays shuts the face, and limits the growth by assumption. A lack of deposition by the precursor alone, or a window's upper end, is therefore no sign that it's stable. In the other limit, if its carbon can also become graphite with no barrier, which may be too easy, the precursor alone still stops up to 650 °C in rev-vdW-DF2. Other residues, or fragments that don't reach bare C, can still shut the face, so that is no sign of stability either. Near or below the simulated amounts of C*, DFT's layers rebuild the face or react, so their saturation is unsure, and a real face may go on reacting.", "rev-vdW-DF2": 0.0, "r²SCAN+rVV10": 0.0, "optB88-vdW": 0.0, "RPBE": 0.0}], "agreement": {"margin": 25.0, "all methods but RPBE": {"on_each_member's_sign": {"agree": 0, "disagree": 0, "too_close_to_tell": 2}, "on_each_pair's_order": {"agree": 0, "disagree": 0, "too_close_to_tell": 1}}, "all methods": {"on_each_member's_sign": {"agree": 0, "disagree": 0, "too_close_to_tell": 2}, "on_each_pair's_order": {"agree": 0, "disagree": 0, "too_close_to_tell": 1}}, "r²SCAN+rVV10 against rev-vdW-DF2": {"on_each_member's_sign": {"agree": 0, "disagree": 0, "too_close_to_tell": 2}, "on_each_pair's_order": {"agree": 0, "disagree": 0, "too_close_to_tell": 1}, "mean_difference": 0.0, "mean_absolute_difference_as_percent_of_the_mean_size": null, "mean_absolute_difference_in_changes_between_members_as_percent_of_their_mean_size": null}, "optB88-vdW against rev-vdW-DF2": {"on_each_member's_sign": {"agree": 0, "disagree": 0, "too_close_to_tell": 2}, "on_each_pair's_order": {"agree": 0, "disagree": 0, "too_close_to_tell": 1}, "mean_difference": 0.0, "mean_absolute_difference_as_percent_of_the_mean_size": null, "mean_absolute_difference_in_changes_between_members_as_percent_of_their_mean_size": null}, "RPBE against rev-vdW-DF2": {"on_each_member's_sign": {"agree": 0, "disagree": 0, "too_close_to_tell": 2}, "on_each_pair's_order": {"agree": 0, "disagree": 0, "too_close_to_tell": 1}, "mean_difference": 0.0, "mean_absolute_difference_as_percent_of_the_mean_size": null, "mean_absolute_difference_in_changes_between_members_as_percent_of_their_mean_size": null}}}]}